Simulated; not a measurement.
{"formula": "AgSb6Te10", "space_group": "R-3m", "property": "Bader charges", "method": {"name": "r²SCAN+rVV10, with Bader's analysis of the density", "program": "our DFT code", "known_error": "In our tests on over 100 crystals, our DFT code's and VASP's mean charges of an element differed by 0.01 e in the median, and by about 0.3 e at most, in perchlorates, where our DFT code's match a calculation with all the electrons."}, "notes": ["Sites are numbered by element in the order of the structure's list, and are given only where an element's atoms differ by 0.05 e or more.", "A Bader charge is not an oxidation state: in a salt it's usually smaller, and in an alloy it also counts how the atoms share the space.", "Our own script averages the atoms' charges, and gives any maximum of the density on a bond between two like atoms of a non-metal or metalloid to those atoms.", "Electrons between the atoms, as in an electride, count as an atom's unless the density has a maximum there.", "The values leave out spin–orbit coupling."], "structure": {"cell": {"a": 4.257, "c": 102.776}, "sites": [["Ag", "3a", 0, 0, 0], ["Sb", "6c", 0, 0, 0.2365], ["Sb", "6c", 0, 0, 0.299], ["Sb", "6c", 0, 0, 0.4689], ["Te", "6c", 0, 0, 0.0511], ["Te", "6c", 0, 0, 0.1162], ["Te", "6c", 0, 0, 0.1811], ["Te", "6c", 0, 0, 0.3491], ["Te", "6c", 0, 0, 0.4135]], "relaxed_in": "r²SCAN+rVV10", "starting_structure": "a guess, made by putting other elements into another crystal's structure, and relaxing or resizing it with learned potentials"}, "values": {"mean_charges_e": {"Ag": 0.2, "Sb": 0.59, "Te": -0.38}, "charges_of_unlike_sites_e": {"Te1": -0.34, "Te2": -0.5, "Te3": -0.35, "Te4": -0.37, "Te5": -0.33}, "mean_basin_volumes_Å3": {"Ag": 20.1, "Sb": 25.4, "Te": 36.5}}, "ground_state": {"method": "r²SCAN+rVV10", "program": "our DFT code", "energy_above_hull_meV_per_atom": 0, "magnetic_order": "none"}, "notes_on_the_results": {"notes": ["The remaining notes are on the crystal's structure and ground state.", "The ground state's Fermi level lies about 0.3 eV below a gap of about 0.4 eV, with 1 hole between them for every 17 atoms."]}, "run_times": {"this_property": ["Our DFT code, r²SCAN+rVV10 single point with Bader charges (17 atoms, 196 k-points): 16 s on 16 vCPUs (AMD EPYC)."]}}